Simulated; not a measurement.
{"property": "how strain changes a point defect's energies", "host": "SiGe ordered as zinc blende", "formula": "SiGe", "defect": "a vacancy of Si", "symbol": "v_Si", "method": "Plane-wave PAW DFT, in a supercell of 256 sites with one k-point away from Γ, Gaussian smearing of 0.01 eV and no symmetry, at 0 K and without vibrations, dispersion or spin–orbit coupling. Each charge starts from its own lowest site, structure and spin, which a search of many sites, rebonded shapes and random moves had found in r²SCAN and HSE06, without strain and with an older build. Other low shapes or spins were tried again here, and any that came lower was taken. HSE06 relaxed the atoms to 0.005 eV/Å without strain, and to 0.01 at each strain of the series. DD-r²SCAN and r²SCAN each moved the atoms again, without strain. Each method has its own lattice and elastic constants, and its cutoff's middle is 390 eV in HSE06, 450 eV in DD-r²SCAN and 450 eV in r²SCAN. DD-r²SCAN is a dielectric-dependent global hybrid on r²SCAN, whose 7.7% of exact exchange is the inverse of r²SCAN's optical permittivity. G₀W₀ gives only the slope of the host's gap, on r²SCAN's orbitals and lattice and among 6×6×6 k-points. Each relaxed cell was searched for lower electronic states, with an open shell's net spin held. A strained one starts from the unstrained structure and magnetic order, so another form may come lower under strain. Dipoles come from the stress less the perfect supercell's, averaged over the defect's own symmetry. Charged formation energies have Kumagai and Oba's correction, with r²SCAN's static permittivity and its slope in the strain. Their dipoles take the band edge's own slope, in place of the program's estimated offset.", "known_error": "Against measurements, and as a share of their mean size, HSE06 missed the volumes of 12 dopants in Si, Ge, GaAs and diamond by 20% on average, the pressure shifts of 16 levels in Si, Ge, GaAs and InP by 19%, and the traceless dipoles of 6 defects in Si and diamond by 26%, with every clear sign right. Most of those levels' shifts are largely the band's own. No other host was checked, and so no oxide or nitride.", "definitions": "Strain and stress are positive in tension. The conventional cell's a lies along x and its b in the plane of x and y, and tensors are listed as xx, yy, zz, yz, xz and xy. The elastic dipole is minus the formation energy's slope in the strain, with the atoms' chemical potentials fixed. The relaxation volume is that energy's slope in the pressure, where 1 Å³ is 6.24 meV/GPa. It's the crystal's change of volume at a fixed number of sites. An atom's listed neighbours are only its nearest, and may leave out bonds that are over about a tenth longer. So these volumes and the series leave out the new site that a vacancy's atom may take elsewhere, which its formation volume and enthalpy would include. A charged defect's values depend on where its electrons go, and have the Fermi level tied to the valence band's top unless they name the conduction band. Where a strain splits either edge, dipoles and slopes take its mean, while the series takes the highest valence state and the lowest conduction one. Under biaxial strain the crystal is a film on the named plane with a free face, and under uniaxial stress a bar along the named direction with free sides, both by linear elasticity. Slopes are for the printed orientation under each equivalent plane or direction. The series takes at each sign the one that lowers the energy most, as if the defect could turn. Each charge is oriented and turned by itself, so the difference of two charges' printed slopes needn't be a level's.", "notes": ["At the charge 0: Another spin lay close in the search, so the spin is uncertain.", "At the charge -1: The search's lowest state in HSE06 had three unpaired electrons. A distorted one with a single unpaired electron was chosen by hand instead, as the likelier real state, so it needn't be HSE06's lowest.", "By the search it can also take the charge -3 and -2, at which it wasn't strained.", "At a biaxial strain of -2% in HSE06, the charge +1 may have changed its form, as an atom moved 0.32 Å.", "At a biaxial strain of -2% in HSE06, the charge -1 may have changed its form, as an atom moved 0.43 Å and its spin moved.", "At a biaxial strain of -1% in HSE06, the charge -1 may have changed its form, as an atom moved 0.40 Å, its spin moved and its energy is 56 meV lower than the stresses account for."], "host_crystal": {"space_group": "F-43m", "a_b_c_Å": {"HSE06": [5.551, 5.551, 5.551], "DD-r²SCAN": [5.539, 5.539, 5.539], "r²SCAN": [5.547, 5.547, 5.547]}, "volume_per_atom_Å3": {"HSE06": 21.38, "DD-r²SCAN": 21.24, "r²SCAN": 21.33}, "bulk_modulus_GPa": {"HSE06": 85, "DD-r²SCAN": 87, "r²SCAN": 84}, "elastic_constants_in_HSE06_GPa": {"C11": 150, "C12": 53, "C44": 76}, "band_gap_eV": {"HSE06": 1.1, "DD-r²SCAN": 1.08, "r²SCAN": 0.77}, "gap_under_pressure_meV_per_GPa": {"HSE06": -17.6, "DD-r²SCAN": -16.5, "r²SCAN": -17.5, "G₀W₀": -11.4}, "dipole_to_add_per_unit_charge_for_the_conduction_band_in_HSE06_eV": [-1.5, -1.5, -1.5, 0.0, 0.0, 0.0]}, "states": [{"charge": 1, "net_spin_μB": 1, "structure_in_HSE06": {"point_group_within_0.04_Å": "mm2", "in_words": "A site of Si, which in the perfect crystal has 4 neighbours at a mean 2.40 Å, is empty, with 4 Ge at 2.26 to 2.41 Å from its middle. The largest moments, in μB, are 0.29 on Ge and 0.29 on Ge.", "nearest_atoms_Å": ["Ge -1.33 1.26 -1.33", "Ge 1.33 1.26 1.33", "Ge 1.39 -1.38 -1.39", "Ge -1.40 -1.38 1.40"]}, "elastic_dipole_eV": {"HSE06": [-2.6, -5.5, -2.6, 0.0, 3.0, 0.0], "DD-r²SCAN": [-2.8, -5.5, -2.8, 0.0, 3.4, 0.0], "r²SCAN": [-3.2, -5.9, -3.2, 0.0, 3.4, 0.0]}, "relaxation_volume_Å3": {"HSE06": -6.7, "DD-r²SCAN": -6.8, "r²SCAN": -7.9}, "relaxation_volume_with_the_Fermi_level_at_the_conduction_band_Å3": {"HSE06": -9.5, "DD-r²SCAN": -9.5, "r²SCAN": -10.7}, "slopes_of_the_formation_energy": {"meV_per_%_of_biaxial_strain": {"(0 0 1), (1 0 0)": {"HSE06": 62, "DD-r²SCAN": 63, "r²SCAN": 69}, "(0 1 0)": {"HSE06": 14, "DD-r²SCAN": 17, "r²SCAN": 23}}, "meV_per_%_of_strain_under_uniaxial_stress": {"[1 1 0], [1 -1 0], [0 1 1], [0 1 -1]": {"HSE06": 30, "DD-r²SCAN": 31, "r²SCAN": 33}, "[1 0 -1]": {"HSE06": 38, "DD-r²SCAN": 43, "r²SCAN": 46}, "[1 0 1]": {"HSE06": -24, "DD-r²SCAN": -27, "r²SCAN": -24}}}}, {"charge": 0, "net_spin_μB": 0, "structure_in_HSE06": {"point_group_within_0.04_Å": "-42m", "in_words": "A site of Si, which in the perfect crystal has 4 neighbours at a mean 2.40 Å, is empty, with 4 Ge at 2.15 Å from its middle. The host's other largest moves are Ge by 0.37 Å, Ge by 0.37 Å, Ge by 0.37 Å and Ge by 0.37 Å.", "nearest_atoms_Å": ["Ge 1.44 1.13 1.13", "Ge -1.44 1.13 -1.13", "Ge 1.44 -1.13 -1.13", "Ge -1.44 -1.13 1.13"]}, "elastic_dipole_eV": {"HSE06": [1.9, -15.3, -15.3, 0.0, 0.0, 0.0], "DD-r²SCAN": [2.2, -14.2, -14.2, 0.0, 0.0, 0.0], "r²SCAN": [1.9, -13.4, -13.4, 0.0, 0.0, 0.0]}, "relaxation_volume_Å3": {"HSE06": -18.1, "DD-r²SCAN": -16.1, "r²SCAN": -15.7}, "slopes_of_the_formation_energy": {"meV_per_%_of_biaxial_strain": {"(0 0 1), (0 1 0)": {"HSE06": 26, "DD-r²SCAN": 20, "r²SCAN": 21}, "(1 0 0)": {"HSE06": 320, "DD-r²SCAN": 300, "r²SCAN": 281}}, "meV_per_%_of_strain_under_uniaxial_stress": {"[1 1 0], [1 -1 0], [1 0 -1], [1 0 1]": {"HSE06": 12, "DD-r²SCAN": 10, "r²SCAN": 10}, "[0 1 1], [0 1 -1]": {"HSE06": 154, "DD-r²SCAN": 145, "r²SCAN": 136}}}}, {"charge": -1, "net_spin_μB": 1, "structure_in_HSE06": {"point_group_within_0.04_Å": "3m", "in_words": "A site of Si, which in the perfect crystal has 4 neighbours at a mean 2.40 Å, is empty, with 3 Ge at 2.15 Å and 1 Ge at 2.33 Å from its middle. The largest moments, in μB, are -0.39 on Ge, 0.27 on Ge, 0.27 on Ge and 0.27 on Ge.", "nearest_atoms_Å": ["Ge -1.25 -1.22 1.25", "Ge -1.25 1.25 -1.23", "Ge 1.22 1.25 1.25", "Ge 1.34 -1.34 -1.35"]}, "elastic_dipole_eV": {"HSE06": [-6.4, -6.4, -6.4, 0.7, -0.7, -0.7], "DD-r²SCAN": [-6.1, -6.1, -6.1, 0.6, -0.6, -0.6], "r²SCAN": [-6.2, -6.2, -6.2, 0.5, -0.5, -0.5]}, "relaxation_volume_Å3": {"HSE06": -12.0, "DD-r²SCAN": -11.2, "r²SCAN": -11.7}, "relaxation_volume_with_the_Fermi_level_at_the_conduction_band_Å3": {"HSE06": -9.2, "DD-r²SCAN": -8.6, "r²SCAN": -8.9}, "slopes_of_the_formation_energy": {"meV_per_%_of_biaxial_strain": {"(0 0 1), (0 1 0), (1 0 0)": {"HSE06": 82, "DD-r²SCAN": 79, "r²SCAN": 80}}, "meV_per_%_of_strain_under_uniaxial_stress": {"[1 1 0], [0 1 -1], [1 0 1]": {"HSE06": 46, "DD-r²SCAN": 44, "r²SCAN": 44}, "[1 -1 0], [1 0 -1], [0 1 1]": {"HSE06": 33, "DD-r²SCAN": 31, "r²SCAN": 34}}}}], "levels": [{"transition": "(+1/0)", "above_the_valence_band_eV": {"HSE06": 0.13, "DD-r²SCAN": 0.14, "r²SCAN": 0.0}, "growth_of_its_distance_from_the_valence_band_meV_per_GPa": {"HSE06": -71, "DD-r²SCAN": -58, "r²SCAN": -49}, "growth_of_its_distance_from_the_conduction_band_meV_per_GPa": {"HSE06": 53, "DD-r²SCAN": 42, "r²SCAN": 31}}, {"transition": "(0/-1)", "above_the_valence_band_eV": {"HSE06": 0.49, "DD-r²SCAN": 0.38, "r²SCAN": 0.29}, "growth_of_its_distance_from_the_valence_band_meV_per_GPa": {"HSE06": 38, "DD-r²SCAN": 31, "r²SCAN": 25}, "growth_of_its_distance_from_the_conduction_band_meV_per_GPa": {"HSE06": -55, "DD-r²SCAN": -47, "r²SCAN": -42}}], "agreement_of_the_methods": "Each of the defect's volumes and slopes has 3 methods. Of the 21 that aren't close to zero, they agree on every sign, and their range is a median 12% of the largest size. They agree on the order of the charges' volumes.", "series_in_HSE06": {"hydrostatic_pressure": {"volume_change_%": [-1.5, 0.0, 1.5], "pressure_GPa": [1.32, 0.0, -1.23], "band_gap_eV": [1.074, 1.096, 1.118], "charge_+1": {"change_in_formation_energy_meV": [-69, 0, 42], "the_same_at_the_conduction_band_meV": [-91, 0, 64], "mean_distance_from_an_empty_site_of_Si_to_its_neighbours_Å": [2.271, 2.335, 2.398]}, "charge_0": {"change_in_formation_energy_meV": [-158, 0, 131], "mean_distance_from_an_empty_site_of_Si_to_its_neighbours_Å": [2.103, 2.148, 2.192]}, "charge_-1": {"change_in_formation_energy_meV": [-108, 0, 84], "mean_distance_from_an_empty_site_of_Si_to_its_neighbours_Å": [2.149, 2.194, 2.238]}, "(+1/0)_above_the_valence_band_eV": [0.046, 0.134, 0.223], "(0/-1)_above_the_valence_band_eV": [0.536, 0.486, 0.439]}, "biaxial_strain_on_(0 0 1)_unless_another_is_named": {"strain_%": [-2.0, -1.0, 0.0, 1.0, 2.0], "stress_GPa": [-3.53, -1.71, 0.0, 1.6, 3.09], "volume_change_per_unit_strain": 1.29, "band_gap_eV": [0.855, 0.977, 1.096, 0.923, 0.755], "rise_of_the_valence_top_beyond_its_mean_slope_meV": [99, 47, 0, 88, 174], "what_spin–orbit_coupling_would_add_to_that_rise_meV": [1, 0, 0, -29, -40], "charge_+1": {"plane": ["(0 0 1)", "(0 0 1)", null, "(0 1 0)", "(0 1 0)"], "change_in_formation_energy_meV": [-294, -90, 0, 85, 135], "the_same_at_the_conduction_band_meV": [-536, -209, 0, -88, -206], "mean_distance_from_an_empty_site_of_Si_to_its_neighbours_Å": [2.14, 2.222, 2.335, 2.385, 2.433]}, "charge_0": {"plane": ["(1 0 0)", "(1 0 0)", null, "(0 0 1)", "(0 0 1)"], "change_in_formation_energy_meV": [-766, -353, 0, 14, 7], "mean_distance_from_an_empty_site_of_Si_to_its_neighbours_Å": [2.079, 2.108, 2.148, 2.183, 2.218]}, "charge_-1": {"change_in_formation_energy_meV": [-699, -305, 0, -41, -124], "mean_distance_from_an_empty_site_of_Si_to_its_neighbours_Å": [2.054, 2.081, 2.194, 2.234, 2.263]}, "(+1/0)_above_the_valence_band_eV": [-0.337, -0.129, 0.134, 0.064, 0.006], "notes": ["At -2% and -1%, (+1/0) lies in the valence band, so the charge +1 isn't stable in the gap there, though the supercell holds it."], "(0/-1)_above_the_valence_band_eV": [0.552, 0.533, 0.486, 0.43, 0.355]}, "uniaxial_stress_along_[1 1 0]_unless_another_is_named": {"strain_%": [-1.0, 0.0, 1.0], "stress_GPa": [-1.62, 0.0, 1.55], "volume_change_per_unit_strain": 0.62, "band_gap_eV": [0.991, 1.096, 1.006], "rise_of_the_valence_top_beyond_its_mean_slope_meV": [71, 0, 42], "what_spin–orbit_coupling_would_add_to_that_rise_meV": [-24, 0, -8], "charge_+1": {"direction": ["[1 0 -1]", null, "[1 0 1]"], "change_in_formation_energy_meV": [20, 0, 12], "the_same_at_the_conduction_band_meV": [-85, 0, -78], "mean_distance_from_an_empty_site_of_Si_to_its_neighbours_Å": [2.302, 2.335, 2.354]}, "charge_0": {"direction": ["[0 1 1]", null, "[1 1 0]"], "change_in_formation_energy_meV": [-168, 0, 4], "mean_distance_from_an_empty_site_of_Si_to_its_neighbours_Å": [2.129, 2.148, 2.164]}, "charge_-1": {"direction": ["[1 1 0]", null, "[1 -1 0]"], "change_in_formation_energy_meV": [-130, 0, -27], "mean_distance_from_an_empty_site_of_Si_to_its_neighbours_Å": [2.179, 2.194, 2.211]}, "(+1/0)_above_the_valence_band_eV": [-0.054, 0.134, 0.126], "notes": ["At -1%, (+1/0) lies in the valence band, so the charge +1 isn't stable in the gap there, though the supercell holds it."], "(0/-1)_above_the_valence_band_eV": [0.524, 0.486, 0.455]}}, "run_times": ["r²SCAN relaxation and search for lower states of the perfect supercell, in the DFT code (256 atoms): 131 s on 32 vCPUs (AMD EPYC).", "r²SCAN relaxation, in the DFT code, 8 runs (255 atoms): 100 to 866 s each on 16 vCPUs (AMD EPYC).", "HSE06 relaxation and search for lower states of the perfect supercell, in the DFT code (256 atoms): 55 s on one H200.", "HSE06 relaxation and search for lower states, in the DFT code, 4 runs (255 atoms): 68 to 145 s each on one H200.", "HSE06 relaxations and searches for lower states under strain of the perfect supercell, in the DFT code, 8 runs (256 atoms): 92 to 180 s each on one H200.", "HSE06 relaxations and searches for lower states under strain of the perfect supercell, in the DFT code (256 atoms): 205 s on one H100.", "HSE06 relaxations and searches for lower states under strain, in the DFT code, 2 runs (255 atoms): 458 to 574 s each on one H200.", "HSE06 relaxation, in the DFT code, 2 runs (255 atoms): 20 to 28 s each on one H200.", "HSE06 relaxations and searches for lower states under strain, in the DFT code (255 atoms): 512 s on one H100.", "DD-r²SCAN relaxation and search for lower states of the perfect supercell, in the DFT code (256 atoms): 74 s on one H200.", "DD-r²SCAN relaxation and search for lower states, in the DFT code, 3 runs (255 atoms): 114 to 144 s each on one H200.", "r²SCAN relaxation and search for lower states, in the DFT code, 3 runs (255 atoms): 224 to 718 s each on 32 vCPUs (AMD EPYC)."]}